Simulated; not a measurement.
{"formula": "Sr4PtZr3O12", "space_group": "P-1", "property": "elastic stiffness", "method": {"name": "r²SCAN, from the stresses under strains of about 1% with the atoms relaxed, at 0 K", "program": "dft", "known_error": "In our tests of r²SCAN on semiconductors and insulators without moments, the bulk modulus was typically 6% from the measured one (167 crystals), and the shear modulus 4%, mostly too high (57)."}, "notes": ["The constants are the independent ones, in Voigt's notation, with x along a and y in the plane of a and b.", "The first three moduli are a polycrystal's, as Hill's means of Reuss's and Voigt's bounds, and they give the sound speeds and the Debye temperature. The hydrostatic bulk modulus is a single crystal's, in the limit of zero pressure. The minimum conductivity is Cahill's estimate of what vibrations alone would carry in the same solid fully disordered, at high temperature, and isn't the crystal's.", "An elastically stable crystal can still have unstable vibrations.", "The values leave out spin–orbit coupling.", "The remaining notes are on the crystal's structure and ground state.", "In our tests on compounds of Rh, Ir, Pd, Pt or Au with oxygen or a halogen, the gap in r²SCAN was typically 30 to 50% narrower than HSE06's, which may itself be too wide."], "structure": {"cell": {"a": 5.745, "b": 5.752, "c": 8.155, "alpha": 90.06, "beta": 90.01, "gamma": 90.06}, "sites": [["Sr", "2i", 0.0016, 0.4746, 0.2431], ["Sr", "2i", 0.4957, 0.9778, 0.2435], ["Pt", "1a", 0, 0, 0], ["Zr", "1b", 0, 0, 0.5], ["Zr", "1e", 0.5, 0.5, 0], ["Zr", "1h", 0.5, 0.5, 0.5], ["O", "2i", 0.0609, 0.9885, 0.7547], ["O", "2i", 0.2017, 0.7021, 0.469], ["O", "2i", 0.2253, 0.7334, 0.0307], ["O", "2i", 0.2666, 0.2256, 0.0332], ["O", "2i", 0.2982, 0.2014, 0.4678], ["O", "2i", 0.437, 0.4852, 0.7509]], "relaxed_in": "r²SCAN", "starting_structure": "a guess, made by putting other elements into another crystal's structure, and relaxing or resizing it with learned potentials"}, "values": {"bulk_modulus_GPa": 167, "shear_modulus_GPa": 85.2, "young_modulus_GPa": 218, "poisson_ratio": 0.28, "elastically_stable": true, "elastic_constants_GPa": {"C11": 270, "C12": 131, "C13": 104, "C22": 261, "C23": 94.1, "C33": 312, "C44": 80.1, "C55": 78.9, "C66": 103, "C14": -2.1, "C15": 2.7, "C16": 1.1, "C24": 4.0, "C25": 5.7, "C26": -1.8, "C34": 9.2, "C35": -6.2, "C36": -2.4, "C45": -0.5, "C46": 3.0, "C56": 2.7}, "density_g_per_cm3": 6.23, "hydrostatic_bulk_modulus_GPa": 166, "bulk_modulus_bounds_GPa": [166, 167], "shear_modulus_bounds_GPa": [83.8, 86.6], "universal_anisotropy_index": 0.17, "bulk_over_shear_modulus": 1.95, "young_moduli_along_x_y_z_GPa": [193, 190, 260], "linear_compressibilities_along_x_y_z_per_TPa": [1.9, 2.2, 1.92], "longitudinal_sound_speed_km_per_s": 6.71, "transverse_sound_speed_km_per_s": 3.7, "mean_sound_speed_km_per_s": 4.12, "debye_temperature_K": 516, "minimum_lattice_thermal_conductivity_W_per_m_K": 1.4}, "ground_state": {"method": "r²SCAN", "program": "dft", "energy_above_hull_meV_per_atom": 0, "magnetic_order": "none"}, "run_times": {"this_property": ["r²SCAN relaxation in a fixed cell for the elastic constants, 13 runs (20 atoms, 64 k-points): from 17 s (4 steps) to 31 s (5 steps) on 16 vCPUs (AMD EPYC), summing to 5.0 min."]}}